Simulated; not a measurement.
{"formula": "LuCu3Al2", "space_group": "Cmmm", "property": "plasma frequency and Fermi velocity", "method": {"name": "r²SCAN", "program": "The DFT code and BoltzTraP2 26.3.1", "known_error": "In our tests on 28 metals, its plasma frequencies missed the measured ones by 13% in the median and were mostly too high, most of all in the magnets Fe and FeSn, at 1.7 and 2.6 times the measured."}, "notes": ["BoltzTraP2 interpolated the bands from 910 irreducible k-points. The sums over the Fermi surface are at 300 K, without spin–orbit coupling. The plasma frequency is Drude's, unscreened. All electrons are taken to have one mean free path λ, which isn't calculated. Correlations that make electrons heavier are left out."], "structure": {"cell": {"a": 5.178, "b": 8.627, "c": 4.083}, "sites": [["Lu", "2a", 0, 0, 0], ["Cu", "2c", 0.5, 0, 0.5], ["Cu", "4i", 0, 0.3365, 0], ["Al", "4f", 0.25, 0.25, 0.5]], "relaxed_in": "r²SCAN", "starting_structure": "a guess, made by putting other elements into another crystal's structure, and relaxing or resizing it with learned potentials"}, "values": {"plasma_frequency_eV": 5.75, "rms_fermi_velocity_1e5_m_per_s": 7.42, "resistivity_times_mean_free_path_1e-16_ohm_m2": 11.6, "lowest_plasma_frequency_eV": 5.69, "highest_plasma_frequency_eV": 5.82, "resistivity_times_mean_free_path_along_best_axis_1e-16_ohm_m2": 11.2, "resistivity_times_mean_free_path_along_worst_axis_1e-16_ohm_m2": 12.1}, "ground_state": {"method": "r²SCAN", "program": "dft", "energy_above_hull_meV_per_atom": 0, "magnetic_order": "none"}, "notes_on_the_results": {"notes": ["The plasma frequency is 5.82 eV along c, 5.74 along b and 5.69 along a, with a root mean square of 5.75. On their own k-mesh, these sums have 0.35 states per eV and atom at the Fermi level.", "The resistivity times λ is 11.2 × 10⁻¹⁶ Ω m² along c, 11.6 along b and 12.1 along a, with a harmonic mean of 11.6."]}, "run_times": {"this_property": ["r²SCAN single point with band energies, 3 runs (6 atoms, 504 k-points): from 17 s (bands at 138 k-points) to 35 s (bands at 320 k-points) on 4 vCPUs (Intel Xeon), summing to 78 s.", "r²SCAN single point with band energies, 2 runs (6 atoms, 504 k-points): 7 s (bands at 368 k-points) and 12 s (bands at 910 k-points) on 16 vCPUs (Intel Xeon).", "BoltzTraP2, band interpolation and Boltzmann transport, 3 runs (6 atoms, 5 bands): from 9 s (138 irreducible k-points) to 11 s (910 irreducible k-points) on 4 vCPUs (AMD EPYC), summing to 29 s.", "Together these used 12 vCPU-minutes."]}}